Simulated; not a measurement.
{"formula": "SnIrS", "space_group": "P2_1/c", "property": "Seebeck coefficient against doping and temperature", "of": {"carriers": "electrons"}, "method": {"name": "Boltzmann equation at a constant relaxation time, on HSE06's bands with spin–orbit coupling, as our own script fitted them to its levels and r²SCAN's", "program": "The DFT code and BoltzTraP2 26.3.1", "known_error": "In our tests on 16 doped crystals with gaps under 1 eV in r²SCAN, it missed 66 measured coefficients by 20 μV/K in the median, and nine in ten by under 70."}, "notes": ["BoltzTraP2 interpolated the bands from 471 k-points that symmetry leaves distinct, and misses further points near the edges by about 1 meV.", "Each mass is that of one parabolic band with as many electrons and the same conductivity or Seebeck coefficient. Those are of the electrons alone, and count the undoped crystal's own among them.", "The values without an axis are for grains of all orientations side by side. In so low a symmetry the axes are the conductivity's principal ones, which are found anew at each doping and temperature.", "While one sign of carrier conducts, the coefficient depends on how the relaxation time changes with energy, and not on its length. The second set of values has scattering in proportion to the density of states, which in doped crystals missed measurements by more, nearly always falling short, and sometimes had the wrong sign.", "The highest power factor is sought among the dopings of 10¹⁷ to 10²¹ per cm³ that give the coefficient the carriers' own sign, and leave the Fermi level within 0.5 eV of the gap.", "Doping only moves the Fermi level in the static crystal's bands, which is crude at 10²¹ per cm³. Phonon drag and polarons are left out, and whether the crystal can be so doped or so heated isn't calculated."], "caution": "Some of these results are doubtful; see the notes after them.", "structure": {"cell": {"a": 6.211, "b": 6.248, "c": 6.449, "beta": 114.25}, "sites": [["Sn", "4e", 0.1676, 0.1368, 0.3192], ["Ir", "4e", 0.2527, 0.5135, 0.2148], ["S", "4e", 0.3457, 0.6226, 0.6179]], "relaxed_in": "r²SCAN", "starting_structure": "a guess, made by putting other elements into a known structure and scaling its cell"}, "values": {"net_doping_per_cm3": [1e+18, 1e+19, 1e+20, 1e+21], "seebeck_coefficient_microvolt_per_K": {"300 K": [-487, -298, -143, -47], "600 K": [-606, -417, -231, -94], "900 K": [-126, -460, -292, -131]}, "seebeck_coefficient_with_scattering_by_density_of_states_microvolt_per_K": {"300 K": [-370, -185, -69, -5], "600 K": [-488, -310, -140, -28], "900 K": [206, -316, -198, -57]}, "seebeck_coefficient_by_axis_microvolt_per_K": {"best conducting": {"300 K": [-483, -294, -134, -38], "600 K": [-595, -402, -215, -78], "900 K": [99, -454, -274, -115]}, "second": {"300 K": [-484, -299, -153, -50], "600 K": [-618, -428, -243, -97], "900 K": [-316, -462, -301, -134]}, "third": {"300 K": [-504, -312, -151, -61], "600 K": [-616, -436, -252, -116], "900 K": [-325, -469, -318, -152]}}, "conductivity_over_relaxation_time_1e18_per_ohm_m_s": {"300 K": [0.049, 0.48, 4.4, 31], "600 K": [0.041, 0.4, 3.8, 29], "900 K": [0.099, 0.35, 3.3, 27]}, "conductivity_over_relaxation_time_by_axis_1e18_per_ohm_m_s": {"best conducting": {"300 K": [0.078, 0.76, 6.8, 38], "600 K": [0.059, 0.59, 5.4, 35], "900 K": [0.14, 0.47, 4.3, 31]}, "second": {"300 K": [0.047, 0.46, 4.3, 36], "600 K": [0.041, 0.4, 3.9, 33], "900 K": [0.1, 0.37, 3.5, 30]}, "third": {"300 K": [0.023, 0.23, 2.1, 19], "600 K": [0.022, 0.21, 2.1, 19], "900 K": [0.055, 0.21, 2.0, 18]}}, "undoped_seebeck_coefficient_microvolt_per_K": {"600 K": 134, "900 K": 102}, "undoped_seebeck_coefficient_with_scattering_by_density_of_states_microvolt_per_K": {"600 K": 431, "900 K": 323}, "undoped_seebeck_coefficient_by_axis_microvolt_per_K": {"best conducting": {"600 K": 440, "900 K": 303}, "second": {"600 K": -178, "900 K": -118}, "third": {"600 K": -229, "900 K": -166}}, "undoped_conductivity_over_relaxation_time_1e18_per_ohm_m_s": {"600 K": 0.0054, "900 K": 0.1}, "undoped_conductivity_over_relaxation_time_by_axis_1e18_per_ohm_m_s": {"best conducting": {"600 K": 0.0083, "900 K": 0.16}, "second": {"600 K": 0.0052, "900 K": 0.091}, "third": {"600 K": 0.0026, "900 K": 0.047}}, "undoped_carriers_of_each_sign_per_cm3": {"600 K": 5.1e+16, "900 K": 1.1e+18}, "fermi_level_above_the_conduction_band_bottom_eV": {"300 K": [-0.07, -0.01, 0.08, 0.26], "600 K": [-0.22, -0.1, 0.03, 0.24], "900 K": [-0.36, -0.22, -0.03, 0.21]}, "conductivity_mass_in_electron_masses": {"300 K": [0.57, 0.58, 0.64, 0.9], "600 K": [0.7, 0.7, 0.74, 0.97], "900 K": [0.83, 0.83, 0.86, 1.1]}, "seebeck_mass_in_electron_masses": {"300 K": [0.95, 1.0, 1.2, 1.6], "600 K": [1.3, 1.3, 1.3, 1.7], "900 K": [1.4, 1.4, 1.5, 1.7]}, "highest_power_factor_over_relaxation_time_1e10_W_per_m_K2_s": {"300 K": 9.1, "600 K": 26, "900 K": 46}, "doping_at_that_power_factor_per_cm3": {"300 K": 1e+20, "600 K": 6e+20, "900 K": 9e+20}, "seebeck_coefficient_at_that_power_factor_microvolt_per_K": {"300 K": -129, "600 K": -118, "900 K": -140}, "gap_of_these_bands_eV": 0.7}, "ground_state": {"method": "r²SCAN", "program": "dft", "energy_above_hull_meV_per_atom": 110, "magnetic_order": "none"}, "notes_on_the_results": {"notes": ["The bands are r²SCAN's, corrected by a fit to HSE06's own levels at 51 k-points. Near the edges the fit misses a point that is left out of it by about 8 meV, on average.", "The bands have a gap of 0.70 eV, against a gap of 0.31 eV in r²SCAN with spin–orbit coupling. HSE06 was made self-consistent on a thin k-mesh, which can widen a narrow gap by about 0.05 eV.", "Within 0.3 eV of their bottom, the conduction bands have minima at the zone-boundary point k = (0, 0.5, 0.5) (one valley) and at the zone-boundary point k = (0, 0.5, 0.5) (one valley, 0.17 eV higher). Here k is in the reciprocal axes of the conventional cell. Valleys with a barrier of under 15 meV between them count as one.", "The undoped crystal's own electrons and holes change the coefficient by 10 μV/K or more up to 10¹⁹ per cm³ at 900 K, and the second set's often at heavier doping and lower temperature too. Those values hang on the gap, and on giving electrons and holes the same relaxation time.", "The undoped values hang on the gap, and the coefficient above all on the assumption that electrons and holes have the same relaxation time. At 600 K they hold only for a perfect crystal, since a real one's defects can outnumber so few carriers. At 300 K the gap is too wide for the sums to give them.", "The remaining notes are on the crystal's structure and ground state.", "The crystal lies 110 meV per atom above another structure of this formula, one from our own calculations in space group P2_1/c too but with its atoms arranged differently.", "In r²SCAN, a gap as narrow as this crystal's is often half the real one, or less."]}, "run_times": {"this_property": ["r²SCAN+SOC single point with band energies, 9 runs (12 atoms, 96 k-points): from 17 s (bands at 9 k-points) to 49 s (bands at 101 k-points) on 16 vCPUs (AMD EPYC), summing to 4.8 min.", "Gaussian-process model of a hybrid's correction to the bands, 4 runs: 1 to 2 s each on 4 vCPUs (Intel Xeon), summing to 6 s.", "HSE06+SOC single point with band energies, 3 runs (12 atoms, 20 k-points, light settings): from 93 s (bands at 12 k-points) to 3.3 min (bands at 18 k-points) on 16 vCPUs (AMD EPYC), summing to 6.9 min.", "BoltzTraP2, band interpolation and Boltzmann transport (12 atoms, 8 bands, 471 irreducible k-points): 5 s on 4 vCPUs (Intel Xeon).", "BoltzTraP2, band interpolation and search for valleys (12 atoms, 8 bands, 471 irreducible k-points): 4 s on 4 vCPUs (Intel Xeon).", "Together these used 3.1 vCPU-hours."]}}